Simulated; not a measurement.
{"series": "added Cl, on bare TiN(100)", "what_changes": "the coverage", "about": "These values are gathered from the members' own records, and the series may have further members that aren't given here. A pair of members is compared in the methods that have both. The methods disagree on it if two put it in opposite orders, each by more than any stated margin, and it's otherwise too close to tell if one is within that margin. Signs are counted likewise. A percentage is null where the mean size is within the margin. Agreement between methods doesn't show that they're right.", "quantities": [{"quantity": "the mean energy of 1/2 Cl₂(g) → Cl(surface), in eV", "methods_and_checks": ["r²SCAN+rVV10, on the lowest structures that a search on learned potentials and DFT's relaxations found. A mean or a change counts from the starting surface. RPBE and rev-vdW-DF2 are single points on the r²SCAN+rVV10 structures and lattice, and of those only rev-vdW-DF2 has dispersion. The cell keeps the untreated lattice, so a modified layer can be strained. Energies have no zero-point, thermal or spin–orbit terms, and none is a barrier. These values haven't been checked against measurements."], "members": [{"member": "1.4 per nm², or 1/8 for each (1×1) cell of the unreconstructed face", "note": "The added atoms lie on the surface, and break none of its back bonds.", "r²SCAN+rVV10": -2.85, "RPBE": -2.27, "rev-vdW-DF2": -2.51}, {"member": "2.8 per nm², or 1/4 for each (1×1) cell of the unreconstructed face", "note": "The added atoms lie on the surface, and break none of its back bonds.", "r²SCAN+rVV10": -2.73, "RPBE": -2.15, "rev-vdW-DF2": -2.41}, {"member": "5.6 per nm², or 1/2 for each (1×1) cell of the unreconstructed face", "note": "The added atoms lie on the surface, and break none of its back bonds.", "r²SCAN+rVV10": -2.61, "RPBE": -1.99, "rev-vdW-DF2": -2.3}, {"member": "8.4 per nm², or 3/4 for each (1×1) cell of the unreconstructed face", "note": "The added atoms lie on the surface, and break none of its back bonds.", "r²SCAN+rVV10": -2.33, "RPBE": -1.63, "rev-vdW-DF2": -2.05}, {"member": "11.2 per nm², or 1 for each (1×1) cell of the unreconstructed face", "note": "Back bonds broken in the cell: 5. Added atoms that lie beneath a neighbour: 0. Atoms other than H, N, O, S and halogens that lie over 1.2 Å from the starting places that they best match: 1 Ti (up to 5.3 Å; 1 lifted by over 1.5 Å, and at most 2.5). New bonds among the surface's own atoms: 1 Ti–N.", "r²SCAN+rVV10": -2.06, "RPBE": -1.38, "rev-vdW-DF2": -1.79}, {"member": "16.8 per nm², or 3/2 for each (1×1) cell of the unreconstructed face", "note": "Back bonds broken in the cell: 10. Added atoms that lie beneath a neighbour: 4. Atoms other than H, N, O, S and halogens that lie over 1.2 Å from the starting places that they best match: 2 Ti (up to 5.4 Å; 2 lifted by over 1.5 Å, and at most 4.5). Its own record lists a doubt.", "r²SCAN+rVV10": -1.77, "RPBE": -1.26, "rev-vdW-DF2": -1.53}], "agreement": {"margin": 0.03, "all methods": {"on_each_member's_sign": {"agree": 6, "disagree": 0}, "on_each_pair's_order": {"agree": 15, "disagree": 0}}, "RPBE against r²SCAN+rVV10": {"on_each_member's_sign": {"agree": 6, "disagree": 0}, "on_each_pair's_order": {"agree": 15, "disagree": 0}, "mean_difference": 0.612, "mean_absolute_difference_as_percent_of_the_mean_size": 25.6, "mean_absolute_difference_in_changes_between_members_as_percent_of_their_mean_size": 16.8}, "rev-vdW-DF2 against r²SCAN+rVV10": {"on_each_member's_sign": {"agree": 6, "disagree": 0}, "on_each_pair's_order": {"agree": 15, "disagree": 0}, "mean_difference": 0.293, "mean_absolute_difference_as_percent_of_the_mean_size": 12.3, "mean_absolute_difference_in_changes_between_members_as_percent_of_their_mean_size": 8.8}}}, {"quantity": "the change of the work function, in eV", "methods_and_checks": [{"for": ["1.4 per nm², or 1/8 for each (1×1) cell of the unreconstructed face", "2.8 per nm², or 1/4 for each (1×1) cell of the unreconstructed face", "5.6 per nm², or 1/2 for each (1×1) cell of the unreconstructed face", "8.4 per nm², or 3/4 for each (1×1) cell of the unreconstructed face"], "about": "r²SCAN+rVV10, on the lowest structures that a search on learned potentials and DFT's relaxations found. A mean or a change counts from the starting surface. RPBE and rev-vdW-DF2 are single points on the r²SCAN+rVV10 structures and lattice, and of those only rev-vdW-DF2 has dispersion. The cell keeps the untreated lattice, so a modified layer can be strained. Energies have no zero-point, thermal or spin–orbit terms, and none is a barrier. These values haven't been checked against measurements."}, {"for": ["11.2 per nm², or 1 for each (1×1) cell of the unreconstructed face", "16.8 per nm², or 3/2 for each (1×1) cell of the unreconstructed face"], "about": "r²SCAN+rVV10, on the lowest structures that a search on learned potentials and DFT's relaxations found. A mean or a change counts from the starting surface. RPBE and rev-vdW-DF2 are single points on the r²SCAN+rVV10 structures and lattice, and of those only rev-vdW-DF2 has dispersion. The cell keeps the untreated lattice, so a modified layer can be strained. Energies have no zero-point, thermal or spin–orbit terms, and none is a barrier. These values haven't been checked against measurements. A rebuilt layer's shift of levels depends on the structure that its search ended in, which all the methods share. In 76 such layers a second search moved it by a mean 22% (0.24 eV) in r²SCAN+rVV10, and by up to 2 eV, with a change of sign. It moved 78 plain overlayers' shifts by a mean 4%, and seven of those by 0.05 to 0.5 eV."}], "members": [{"member": "1.4 per nm², or 1/8 for each (1×1) cell of the unreconstructed face", "r²SCAN+rVV10": 1.42, "RPBE": 1.43, "rev-vdW-DF2": 1.31}, {"member": "2.8 per nm², or 1/4 for each (1×1) cell of the unreconstructed face", "r²SCAN+rVV10": 2.39, "RPBE": 2.39, "rev-vdW-DF2": 2.19}, {"member": "5.6 per nm², or 1/2 for each (1×1) cell of the unreconstructed face", "r²SCAN+rVV10": 3.12, "RPBE": 3.09, "rev-vdW-DF2": 2.82}, {"member": "8.4 per nm², or 3/4 for each (1×1) cell of the unreconstructed face", "r²SCAN+rVV10": 3.33, "RPBE": 3.25, "rev-vdW-DF2": 2.98}, {"member": "11.2 per nm², or 1 for each (1×1) cell of the unreconstructed face", "r²SCAN+rVV10": 3.33, "RPBE": 3.28, "rev-vdW-DF2": 2.99}, {"member": "16.8 per nm², or 3/2 for each (1×1) cell of the unreconstructed face", "note": "Its own record lists a doubt.", "r²SCAN+rVV10": 3.45, "RPBE": 3.37, "rev-vdW-DF2": 3.08}], "agreement": {"margin": 0.03, "all methods": {"on_each_member's_sign": {"agree": 6, "disagree": 0}, "on_each_pair's_order": {"agree": 14, "disagree": 0, "too_close_to_tell": 1}}, "RPBE against r²SCAN+rVV10": {"on_each_member's_sign": {"agree": 6, "disagree": 0}, "on_each_pair's_order": {"agree": 14, "disagree": 0, "too_close_to_tell": 1}, "mean_difference": -0.0383, "mean_absolute_difference_as_percent_of_the_mean_size": 1.5, "mean_absolute_difference_in_changes_between_members_as_percent_of_their_mean_size": 5.4}, "rev-vdW-DF2 against r²SCAN+rVV10": {"on_each_member's_sign": {"agree": 6, "disagree": 0}, "on_each_pair's_order": {"agree": 14, "disagree": 0, "too_close_to_tell": 1}, "mean_difference": -0.278, "mean_absolute_difference_as_percent_of_the_mean_size": 9.8, "mean_absolute_difference_in_changes_between_members_as_percent_of_their_mean_size": 13.6}}}, {"quantity": "the energy to take off TiCl(g), in eV", "methods_and_checks": ["r²SCAN+rVV10. Each value is one local removal from the lowest structure that a search found, with ligands from within 5 Å. What stays behind was only relaxed, so a value is an upper bound, and can jump by several eV between members with the atom that was within reach and how well its hole heals. All the methods share those structures, so their agreement doesn't make such a jump a trend in etching. None has been checked against a measurement. RPBE and rev-vdW-DF2 are single points on the r²SCAN+rVV10 structures and lattice, and of those only rev-vdW-DF2 has dispersion. The cell keeps the untreated lattice, so a modified layer can be strained. Energies have no zero-point, thermal or spin–orbit terms, and none is a barrier."], "members": [{"member": "1.4 per nm², or 1/8 for each (1×1) cell of the unreconstructed face", "note": "Bonds cut: 5 Ti–N. It had 1 of its 1 ligand already.", "r²SCAN+rVV10": 7.82, "RPBE": 6.9, "rev-vdW-DF2": 8.17}, {"member": "2.8 per nm², or 1/4 for each (1×1) cell of the unreconstructed face", "note": "Bonds cut: 5 Ti–N. It had 1 of its 1 ligand already.", "r²SCAN+rVV10": 7.67, "RPBE": 6.72, "rev-vdW-DF2": 8.03}, {"member": "5.6 per nm², or 1/2 for each (1×1) cell of the unreconstructed face", "note": "Bonds cut: 5 Ti–N. It had 1 of its 1 ligand already.", "r²SCAN+rVV10": 7.59, "RPBE": 6.43, "rev-vdW-DF2": 7.97}, {"member": "8.4 per nm², or 3/4 for each (1×1) cell of the unreconstructed face", "note": "Bonds cut: 5 Ti–N. It had 1 of its 1 ligand already.", "r²SCAN+rVV10": 7.09, "RPBE": 5.62, "rev-vdW-DF2": 7.5}, {"member": "11.2 per nm², or 1 for each (1×1) cell of the unreconstructed face", "note": "Bonds cut: 1 Ti–N and 4 Ti–Cl. It had 1 of its 1 ligand already.", "r²SCAN+rVV10": 6.71, "RPBE": 5.77, "rev-vdW-DF2": 7.03}], "agreement": {"margin": 0.03, "all methods": {"on_each_member's_sign": {"agree": 5, "disagree": 0}, "on_each_pair's_order": {"agree": 9, "disagree": 1}}, "RPBE against r²SCAN+rVV10": {"on_each_member's_sign": {"agree": 5, "disagree": 0}, "on_each_pair's_order": {"agree": 9, "disagree": 1}, "mean_difference": -1.09, "mean_absolute_difference_as_percent_of_the_mean_size": 14.8, "mean_absolute_difference_in_changes_between_members_as_percent_of_their_mean_size": 47.1}, "rev-vdW-DF2 against r²SCAN+rVV10": {"on_each_member's_sign": {"agree": 5, "disagree": 0}, "on_each_pair's_order": {"agree": 10, "disagree": 0}, "mean_difference": 0.364, "mean_absolute_difference_as_percent_of_the_mean_size": 4.9, "mean_absolute_difference_in_changes_between_members_as_percent_of_their_mean_size": 7.5}}}, {"quantity": "the energy to take off TiCl₄(g), in eV", "methods_and_checks": ["r²SCAN+rVV10. Each value is one local removal from the lowest structure that a search found, with ligands from within 5 Å. What stays behind was only relaxed, so a value is an upper bound, and can jump by several eV between members with the atom that was within reach and how well its hole heals. All the methods share those structures, so their agreement doesn't make such a jump a trend in etching. None has been checked against a measurement. RPBE and rev-vdW-DF2 are single points on the r²SCAN+rVV10 structures and lattice, and of those only rev-vdW-DF2 has dispersion. The cell keeps the untreated lattice, so a modified layer can be strained. Energies have no zero-point, thermal or spin–orbit terms, and none is a barrier."], "members": [{"member": "5.6 per nm², or 1/2 for each (1×1) cell of the unreconstructed face", "note": "Bonds cut: 5 Ti–N and 4 Ti–Cl. It had none of its 4 ligands, and took 4 from other atoms.", "r²SCAN+rVV10": 5.19, "RPBE": 2.94, "rev-vdW-DF2": 4.73}, {"member": "8.4 per nm², or 3/4 for each (1×1) cell of the unreconstructed face", "note": "Bonds cut: 5 Ti–N and 3 Ti–Cl. It had 1 of its 4 ligands, and took 3 from other atoms.", "r²SCAN+rVV10": 3.43, "RPBE": 0.54, "rev-vdW-DF2": 3.14}, {"member": "11.2 per nm², or 1 for each (1×1) cell of the unreconstructed face", "note": "Bonds cut: 1 Ti–N and 4 Ti–Cl. It had 4 of its 4 ligands already.", "r²SCAN+rVV10": 1.58, "RPBE": -1.25, "rev-vdW-DF2": 1.31}, {"member": "16.8 per nm², or 3/2 for each (1×1) cell of the unreconstructed face", "note": "Bonds cut: 2 Ti–Cl. It had 4 of its 4 ligands already. Its own record lists a doubt.", "r²SCAN+rVV10": 0.53, "RPBE": -1.48, "rev-vdW-DF2": 0.38}], "agreement": {"margin": 0.03, "all methods": {"on_each_member's_sign": {"agree": 2, "disagree": 2}, "on_each_pair's_order": {"agree": 6, "disagree": 0}}, "RPBE against r²SCAN+rVV10": {"on_each_member's_sign": {"agree": 2, "disagree": 2}, "on_each_pair's_order": {"agree": 6, "disagree": 0}, "mean_difference": -2.5, "mean_absolute_difference_as_percent_of_the_mean_size": 93.0, "mean_absolute_difference_in_changes_between_members_as_percent_of_their_mean_size": 20.3}, "rev-vdW-DF2 against r²SCAN+rVV10": {"on_each_member's_sign": {"agree": 4, "disagree": 0}, "on_each_pair's_order": {"agree": 6, "disagree": 0}, "mean_difference": -0.292, "mean_absolute_difference_as_percent_of_the_mean_size": 10.9, "mean_absolute_difference_in_changes_between_members_as_percent_of_their_mean_size": 6.0}}}]}